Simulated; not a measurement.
{"series": "Thermal ALD from Ru(chd)(CO)3 and CH3OH", "what_changes": "the film or its face", "about": "These values are gathered from the members' own records, and the series may have further members that aren't given here. A pair of members is compared in the methods that have both. The methods disagree on it if two put it in opposite orders, each by more than any stated margin, and it's otherwise too close to tell if one is within that margin. Signs are counted likewise. A percentage is null where the mean size is within the margin. Agreement between methods doesn't show that they're right.", "quantities": [{"quantity": "the lowest temperature at which the film grows, limited or not, in K", "methods_and_checks": ["Our own mean-field simulations of thermal ALD on one face of the film, every 25 °C from 50 to 650 °C, with rate constants from plane-wave DFT: rev-vdW-DF2's structures and vibrations, and each functional's single points. Doses are 10 Pa of the precursor for 2 s and 100 Pa of each co-reactant for 10 s. optB88-vdW is close kin to rev-vdW-DF2, and RPBE has no dispersion, which can give a molecule a false barrier to landing. The model has only the film's own surface and buries free carbon only where a quantity says so, so it can miss the decomposition that ends a real window. It assumes that by-products never return, so that an uphill cycle can run, that a dose of Si or B limits itself, and that just one layer of a compound film can react in a cycle, and mixes freely. It also assumes that H and a co-reactant's own species don't crowd the precursor's, though in DFT's layers they do. Many windows rest on that, so a note gives rev-vdW-DF2's value with shared crowding where it differs. Each cycle has its own list of steps, whose choice can change a carbon-bearing precursor's growth hundreds of times, and decide whether there is any. A full layer can jam, since a step's products need their whole size in it, which can give a false lack of growth. Growth can be very sensitive to those sizes: making one residue 7% smaller cut one cycle's a hundredfold, and giving fragments that differ only in H their own sizes, in place of one, moved some onsets by over 200 K, in several functionals alike. Growth counts as the film's where it's near its composition, the precursor doesn't go on depositing with its residues, and no one foreign solid stays favoured, with over one atom a nm² of its foreign elements on the face, through all the doses (in unlimited growth, the precursor's) of the last cycle, or of most of the last ones where they swing. One usually is after some dose, so a real film may be impure. Growth doesn't count as self-limited where a longer dose of the precursor, or of a co-reactant with Al or Zn, was found to raise the deposit steeply, to several layers. All four functionals put every checked deposition from a halide, a carbonyl or RuO4 too far uphill, by about half of its enthalpy's mean size, so a lack of growth, or etching, may be false even where they agree. This model missed our pass mark against published processes (70% of each outcome right, and temperatures within 50 K, better than guessing their median and 75% in order). So did an earlier version, whose cases guided its changes. It ran at its own doses, on flat faces, and is fitted to no case, but wasn't built blind to any. Growth counted, self-limited or not, at any temperature that the paper tried, unless one foreign solid stayed favoured. The figures are rev-vdW-DF2's. Its new cases are too few for a pass. Of 6 processes that grew the metal, it grew it in 3, but all of those are just old cases with one more dose. In 6 that grew an oxide or a nitride, it grew no metal, but nothing else either. For 7 precursors, its temperatures of decomposition were a mean 219 K from the published ones (42% of the absolute temperature; +162 K with its sign), or 120 K (23%; +40 K) if their carbon can become graphite, against 85 K for guessing their median. Many of the published ones are only upper bounds, and one is disputed. On the old cases, which are no test of the changes, it grew the metal in 19 of the 24 that did (RPBE in 4, and rev-vdW-DF2 in 2 if every adsorbate crowds every other), and wrongly in 3 of the 11 that didn't. It was off by 78 K (16%; +58 K) in 18 lowest reported temperatures of growth, against 47 K for guessing, and by 267 K (50%; +255 K) in 8 of decomposition, or 126 K (24%; +37 K) with graphite, against 86 K. Temperatures outside 50 to 650 °C count as those ends, and without graphite 9 of the 15 precursors didn't decompose below 650 °C. Most of the processes that grew the metal burn the ligands of Ru, Rh or Ir, and none confirms the model's growth from a chloride, or of a silicide or an aluminide. The model also missed our pass mark on published processes for Co, Cu, Ni, Pt, W and four nitrides, with no silicide or aluminide among them. They were listed beforehand, but the model was then changed after runs on closely related cycles, and a few weren't calculated. In rev-vdW-DF2 it grew the metal in 13 of 15 that did (7 if every adsorbate crowds every other, and 4 in RPBE), though two of those were only a Cu precursor's own decomposition. The count stayed at 13 until more of nitrogen's steps were added, which made it 14, but that came after these results had been seen, so the gain is no test. It grew the metal in just 2 of 12 more that had been set aside as poorer tests. It grew a conducting nitride in 2 of 10 that did, and only from 450 °C. Of 28 that gave an oxide, another nitride or nothing, it wrongly grew the conductor in 11 (4 with that crowding), and nothing in 14. With O₂ or O₃ as the only co-reactant, all 12 processes of Co, Cu, Ni and W really gave oxides, but it gave the metal in 7. It was off by a mean 122 K (23% of the absolute temperature; +89 K with its sign) in 11 lowest reported temperatures of growth, most of all on the nitrides, against 79 K for guessing their median. In 11 temperatures of decomposition, many only bounds and none on Cu or Ni, it was off by 264 K (51%; +264 K), or 135 K (26%; +84 K) with graphite, against 66 K. Those figures count as 650 °C the 2 that didn't grow below that, and the 7 that didn't decompose (1 with graphite)."], "members": [{"member": "Ru(0001)", "note": "None up to 923 K in rev-vdW-DF2, r²SCAN+rVV10 and optB88-vdW. How much of it would form wasn't calculated. The precursor's carbon has no sink in the model's main runs, so any that stays shuts the face, and limits the growth by assumption. A lack of deposition by the precursor alone, or a window's upper end, is therefore no sign that it's stable. In the other limit, if its carbon can also become graphite with no barrier, which may be too easy, the precursor alone first goes on depositing at 100 °C in rev-vdW-DF2. Only bare C atoms and chains become graphite, so any other fragments can jam the face, and delay that by over 100 K. Growth counts as self-limited at 650 °C in RPBE, though it's unlimited at a lower temperature. Only thresholds tell the two apart, so it may still rise in step with the dose. "}, {"member": "Ru(10-11)", "note": "None up to 923 K in rev-vdW-DF2, r²SCAN+rVV10 and optB88-vdW. Perhaps lower in RPBE. In optB88-vdW it may lie at a temperature above 673 K whose equations couldn't be integrated. With shared crowding, 348 K. How much of it would form wasn't calculated. At 500 °C in optB88-vdW the deposit rises in step with the precursor's dose, though the precursor alone deposits almost nothing. That run has only the shared steps, and may crowd the precursor's own O, N or Si differently, so either result may be false. As the precursor lands, a ligand already lets go of much of its hold on the metal, so its binding includes that, and its first barriers aren't those of the whole molecule. Whether a search finds such a form is partly chance, and can make similar precursors' binding differ by over 2 eV. The precursor's carbon has no sink in the model's main runs, so any that stays shuts the face, and limits the growth by assumption. A lack of deposition by the precursor alone, or a window's upper end, is therefore no sign that it's stable. In the other limit, if its carbon can also become graphite with no barrier, which may be too easy, the precursor alone first goes on depositing at 75 °C in rev-vdW-DF2. Only bare C atoms and chains become graphite, so any other fragments can jam the face, and delay that by over 100 K. Growth counts as self-limited at 500 °C in rev-vdW-DF2; 400 °C in optB88-vdW, though it's unlimited at a lower temperature. Only thresholds tell the two apart, so it may still rise in step with the dose. "}, {"member": "Ru(10-15)", "note": "None up to 923 K in rev-vdW-DF2, r²SCAN+rVV10 and optB88-vdW. How much of it would form wasn't calculated. In the model all sites are alike, and each fragment and top has the best place that was found, so on this face every site can act as the step's edge, and the terraces have no paths of their own. As the precursor lands, a ligand already lets go of much of its hold on the metal, so its binding includes that, and its first barriers aren't those of the whole molecule. Whether a search finds such a form is partly chance, and can make similar precursors' binding differ by over 2 eV. The precursor's carbon has no sink in the model's main runs, so any that stays shuts the face, and limits the growth by assumption. A lack of deposition by the precursor alone, or a window's upper end, is therefore no sign that it's stable. In the other limit, if its carbon can also become graphite with no barrier, which may be too easy, the precursor alone first goes on depositing at 50 °C in rev-vdW-DF2. Only bare C atoms and chains become graphite, so any other fragments can jam the face, and delay that by over 100 K. Growth counts as self-limited at 500 to 650 °C in rev-vdW-DF2; 550 and 650 °C in r²SCAN+rVV10, though it's unlimited at a lower temperature. Only thresholds tell the two apart, so it may still rise in step with the dose."}]}, {"quantity": "the lowest temperature at which the precursor by itself goes on depositing its metal, or a carbide, nitride, oxide or phosphide of it, in K", "methods_and_checks": ["Our own mean-field simulations of thermal ALD on one face of the film, every 25 °C from 50 to 650 °C, with rate constants from plane-wave DFT: rev-vdW-DF2's structures and vibrations, and each functional's single points. Doses are 10 Pa of the precursor for 2 s and 100 Pa of each co-reactant for 10 s. optB88-vdW is close kin to rev-vdW-DF2, and RPBE has no dispersion, which can give a molecule a false barrier to landing. The model has only the film's own surface and buries free carbon only where a quantity says so, so it can miss the decomposition that ends a real window. It assumes that by-products never return, so that an uphill cycle can run, that a dose of Si or B limits itself, and that just one layer of a compound film can react in a cycle, and mixes freely. It also assumes that H and a co-reactant's own species don't crowd the precursor's, though in DFT's layers they do. Many windows rest on that, so a note gives rev-vdW-DF2's value with shared crowding where it differs. Each cycle has its own list of steps, whose choice can change a carbon-bearing precursor's growth hundreds of times, and decide whether there is any. A full layer can jam, since a step's products need their whole size in it, which can give a false lack of growth. Growth can be very sensitive to those sizes: making one residue 7% smaller cut one cycle's a hundredfold, and giving fragments that differ only in H their own sizes, in place of one, moved some onsets by over 200 K, in several functionals alike. Growth counts as the film's where it's near its composition, the precursor doesn't go on depositing with its residues, and no one foreign solid stays favoured, with over one atom a nm² of its foreign elements on the face, through all the doses (in unlimited growth, the precursor's) of the last cycle, or of most of the last ones where they swing. One usually is after some dose, so a real film may be impure. Growth doesn't count as self-limited where a longer dose of the precursor, or of a co-reactant with Al or Zn, was found to raise the deposit steeply, to several layers. All four functionals put every checked deposition from a halide, a carbonyl or RuO4 too far uphill, by about half of its enthalpy's mean size, so a lack of growth, or etching, may be false even where they agree. This model missed our pass mark against published processes (70% of each outcome right, and temperatures within 50 K, better than guessing their median and 75% in order). So did an earlier version, whose cases guided its changes. It ran at its own doses, on flat faces, and is fitted to no case, but wasn't built blind to any. Growth counted, self-limited or not, at any temperature that the paper tried, unless one foreign solid stayed favoured. The figures are rev-vdW-DF2's. Its new cases are too few for a pass. Of 6 processes that grew the metal, it grew it in 3, but all of those are just old cases with one more dose. In 6 that grew an oxide or a nitride, it grew no metal, but nothing else either. For 7 precursors, its temperatures of decomposition were a mean 219 K from the published ones (42% of the absolute temperature; +162 K with its sign), or 120 K (23%; +40 K) if their carbon can become graphite, against 85 K for guessing their median. Many of the published ones are only upper bounds, and one is disputed. On the old cases, which are no test of the changes, it grew the metal in 19 of the 24 that did (RPBE in 4, and rev-vdW-DF2 in 2 if every adsorbate crowds every other), and wrongly in 3 of the 11 that didn't. It was off by 78 K (16%; +58 K) in 18 lowest reported temperatures of growth, against 47 K for guessing, and by 267 K (50%; +255 K) in 8 of decomposition, or 126 K (24%; +37 K) with graphite, against 86 K. Temperatures outside 50 to 650 °C count as those ends, and without graphite 9 of the 15 precursors didn't decompose below 650 °C. Most of the processes that grew the metal burn the ligands of Ru, Rh or Ir, and none confirms the model's growth from a chloride, or of a silicide or an aluminide. The model also missed our pass mark on published processes for Co, Cu, Ni, Pt, W and four nitrides, with no silicide or aluminide among them. They were listed beforehand, but the model was then changed after runs on closely related cycles, and a few weren't calculated. In rev-vdW-DF2 it grew the metal in 13 of 15 that did (7 if every adsorbate crowds every other, and 4 in RPBE), though two of those were only a Cu precursor's own decomposition. The count stayed at 13 until more of nitrogen's steps were added, which made it 14, but that came after these results had been seen, so the gain is no test. It grew the metal in just 2 of 12 more that had been set aside as poorer tests. It grew a conducting nitride in 2 of 10 that did, and only from 450 °C. Of 28 that gave an oxide, another nitride or nothing, it wrongly grew the conductor in 11 (4 with that crowding), and nothing in 14. With O₂ or O₃ as the only co-reactant, all 12 processes of Co, Cu, Ni and W really gave oxides, but it gave the metal in 7. It was off by a mean 122 K (23% of the absolute temperature; +89 K with its sign) in 11 lowest reported temperatures of growth, most of all on the nitrides, against 79 K for guessing their median. In 11 temperatures of decomposition, many only bounds and none on Cu or Ni, it was off by 264 K (51%; +264 K), or 135 K (26%; +84 K) with graphite, against 66 K. Those figures count as 650 °C the 2 that didn't grow below that, and the 7 that didn't decompose (1 with graphite)."], "members": [{"member": "Ru(0001)", "note": "The precursor's carbon has no sink in the model's main runs, so any that stays shuts the face, and limits the growth by assumption. A lack of deposition by the precursor alone, or a window's upper end, is therefore no sign that it's stable. In the other limit, if its carbon can also become graphite with no barrier, which may be too easy, the precursor alone first goes on depositing at 100 °C in rev-vdW-DF2. Only bare C atoms and chains become graphite, so any other fragments can jam the face, and delay that by over 100 K.", "optB88-vdW": 348.0}, {"member": "Ru(10-11)", "note": "Perhaps lower in RPBE. At 500 °C in optB88-vdW the deposit rises in step with the precursor's dose, though the precursor alone deposits almost nothing. That run has only the shared steps, and may crowd the precursor's own O, N or Si differently, so either result may be false. As the precursor lands, a ligand already lets go of much of its hold on the metal, so its binding includes that, and its first barriers aren't those of the whole molecule. Whether a search finds such a form is partly chance, and can make similar precursors' binding differ by over 2 eV. The precursor's carbon has no sink in the model's main runs, so any that stays shuts the face, and limits the growth by assumption. A lack of deposition by the precursor alone, or a window's upper end, is therefore no sign that it's stable. In the other limit, if its carbon can also become graphite with no barrier, which may be too easy, the precursor alone first goes on depositing at 75 °C in rev-vdW-DF2. Only bare C atoms and chains become graphite, so any other fragments can jam the face, and delay that by over 100 K.", "rev-vdW-DF2": 348.0, "optB88-vdW": 348.0}, {"member": "Ru(10-15)", "note": "Perhaps lower in rev-vdW-DF2, optB88-vdW and RPBE. In the model all sites are alike, and each fragment and top has the best place that was found, so on this face every site can act as the step's edge, and the terraces have no paths of their own. As the precursor lands, a ligand already lets go of much of its hold on the metal, so its binding includes that, and its first barriers aren't those of the whole molecule. Whether a search finds such a form is partly chance, and can make similar precursors' binding differ by over 2 eV. The precursor's carbon has no sink in the model's main runs, so any that stays shuts the face, and limits the growth by assumption. A lack of deposition by the precursor alone, or a window's upper end, is therefore no sign that it's stable. In the other limit, if its carbon can also become graphite with no barrier, which may be too easy, the precursor alone first goes on depositing at 50 °C in rev-vdW-DF2. Only bare C atoms and chains become graphite, so any other fragments can jam the face, and delay that by over 100 K.", "r²SCAN+rVV10": 348.0}]}, {"quantity": "the lowest temperature at which one dose of the precursor by itself leaves a C atom a nm² in broken ligands, in K", "methods_and_checks": ["Our own mean-field simulations of thermal ALD on one face of the film, every 25 °C from 50 to 650 °C, with rate constants from plane-wave DFT: rev-vdW-DF2's structures and vibrations, and each functional's single points. Doses are 10 Pa of the precursor for 2 s and 100 Pa of each co-reactant for 10 s. optB88-vdW is close kin to rev-vdW-DF2, and RPBE has no dispersion, which can give a molecule a false barrier to landing. The model has only the film's own surface and buries free carbon only where a quantity says so, so it can miss the decomposition that ends a real window. It assumes that by-products never return, so that an uphill cycle can run, that a dose of Si or B limits itself, and that just one layer of a compound film can react in a cycle, and mixes freely. It also assumes that H and a co-reactant's own species don't crowd the precursor's, though in DFT's layers they do. Many windows rest on that, so a note gives rev-vdW-DF2's value with shared crowding where it differs. Each cycle has its own list of steps, whose choice can change a carbon-bearing precursor's growth hundreds of times, and decide whether there is any. A full layer can jam, since a step's products need their whole size in it, which can give a false lack of growth. Growth can be very sensitive to those sizes: making one residue 7% smaller cut one cycle's a hundredfold, and giving fragments that differ only in H their own sizes, in place of one, moved some onsets by over 200 K, in several functionals alike. Growth counts as the film's where it's near its composition, the precursor doesn't go on depositing with its residues, and no one foreign solid stays favoured, with over one atom a nm² of its foreign elements on the face, through all the doses (in unlimited growth, the precursor's) of the last cycle, or of most of the last ones where they swing. One usually is after some dose, so a real film may be impure. Growth doesn't count as self-limited where a longer dose of the precursor, or of a co-reactant with Al or Zn, was found to raise the deposit steeply, to several layers. All four functionals put every checked deposition from a halide, a carbonyl or RuO4 too far uphill, by about half of its enthalpy's mean size, so a lack of growth, or etching, may be false even where they agree. This model missed our pass mark against published processes (70% of each outcome right, and temperatures within 50 K, better than guessing their median and 75% in order). So did an earlier version, whose cases guided its changes. It ran at its own doses, on flat faces, and is fitted to no case, but wasn't built blind to any. Growth counted, self-limited or not, at any temperature that the paper tried, unless one foreign solid stayed favoured. The figures are rev-vdW-DF2's. Its new cases are too few for a pass. Of 6 processes that grew the metal, it grew it in 3, but all of those are just old cases with one more dose. In 6 that grew an oxide or a nitride, it grew no metal, but nothing else either. For 7 precursors, its temperatures of decomposition were a mean 219 K from the published ones (42% of the absolute temperature; +162 K with its sign), or 120 K (23%; +40 K) if their carbon can become graphite, against 85 K for guessing their median. Many of the published ones are only upper bounds, and one is disputed. On the old cases, which are no test of the changes, it grew the metal in 19 of the 24 that did (RPBE in 4, and rev-vdW-DF2 in 2 if every adsorbate crowds every other), and wrongly in 3 of the 11 that didn't. It was off by 78 K (16%; +58 K) in 18 lowest reported temperatures of growth, against 47 K for guessing, and by 267 K (50%; +255 K) in 8 of decomposition, or 126 K (24%; +37 K) with graphite, against 86 K. Temperatures outside 50 to 650 °C count as those ends, and without graphite 9 of the 15 precursors didn't decompose below 650 °C. Most of the processes that grew the metal burn the ligands of Ru, Rh or Ir, and none confirms the model's growth from a chloride, or of a silicide or an aluminide. The model also missed our pass mark on published processes for Co, Cu, Ni, Pt, W and four nitrides, with no silicide or aluminide among them. They were listed beforehand, but the model was then changed after runs on closely related cycles, and a few weren't calculated. In rev-vdW-DF2 it grew the metal in 13 of 15 that did (7 if every adsorbate crowds every other, and 4 in RPBE), though two of those were only a Cu precursor's own decomposition. The count stayed at 13 until more of nitrogen's steps were added, which made it 14, but that came after these results had been seen, so the gain is no test. It grew the metal in just 2 of 12 more that had been set aside as poorer tests. It grew a conducting nitride in 2 of 10 that did, and only from 450 °C. Of 28 that gave an oxide, another nitride or nothing, it wrongly grew the conductor in 11 (4 with that crowding), and nothing in 14. With O₂ or O₃ as the only co-reactant, all 12 processes of Co, Cu, Ni and W really gave oxides, but it gave the metal in 7. It was off by a mean 122 K (23% of the absolute temperature; +89 K with its sign) in 11 lowest reported temperatures of growth, most of all on the nitrides, against 79 K for guessing their median. In 11 temperatures of decomposition, many only bounds and none on Cu or Ni, it was off by 264 K (51%; +264 K), or 135 K (26%; +84 K) with graphite, against 66 K. Those figures count as 650 °C the 2 that didn't grow below that, and the 7 that didn't decompose (1 with graphite)."], "members": [{"member": "Ru(0001)", "note": "With shared crowding, 623 K. The precursor's carbon has no sink in the model's main runs, so any that stays shuts the face, and limits the growth by assumption. A lack of deposition by the precursor alone, or a window's upper end, is therefore no sign that it's stable. In the other limit, if its carbon can also become graphite with no barrier, which may be too easy, the precursor alone first goes on depositing at 100 °C in rev-vdW-DF2. Only bare C atoms and chains become graphite, so any other fragments can jam the face, and delay that by over 100 K.", "rev-vdW-DF2": 598.0, "r²SCAN+rVV10": 623.0, "optB88-vdW": 573.0}, {"member": "Ru(10-11)", "note": "At 500 °C in optB88-vdW the deposit rises in step with the precursor's dose, though the precursor alone deposits almost nothing. That run has only the shared steps, and may crowd the precursor's own O, N or Si differently, so either result may be false. As the precursor lands, a ligand already lets go of much of its hold on the metal, so its binding includes that, and its first barriers aren't those of the whole molecule. Whether a search finds such a form is partly chance, and can make similar precursors' binding differ by over 2 eV. The precursor's carbon has no sink in the model's main runs, so any that stays shuts the face, and limits the growth by assumption. A lack of deposition by the precursor alone, or a window's upper end, is therefore no sign that it's stable. In the other limit, if its carbon can also become graphite with no barrier, which may be too easy, the precursor alone first goes on depositing at 75 °C in rev-vdW-DF2. Only bare C atoms and chains become graphite, so any other fragments can jam the face, and delay that by over 100 K.", "rev-vdW-DF2": 598.0, "r²SCAN+rVV10": 623.0, "optB88-vdW": 623.0, "RPBE": 548.0}, {"member": "Ru(10-15)", "note": "In the model all sites are alike, and each fragment and top has the best place that was found, so on this face every site can act as the step's edge, and the terraces have no paths of their own. As the precursor lands, a ligand already lets go of much of its hold on the metal, so its binding includes that, and its first barriers aren't those of the whole molecule. Whether a search finds such a form is partly chance, and can make similar precursors' binding differ by over 2 eV. The precursor's carbon has no sink in the model's main runs, so any that stays shuts the face, and limits the growth by assumption. A lack of deposition by the precursor alone, or a window's upper end, is therefore no sign that it's stable. In the other limit, if its carbon can also become graphite with no barrier, which may be too easy, the precursor alone first goes on depositing at 50 °C in rev-vdW-DF2. Only bare C atoms and chains become graphite, so any other fragments can jam the face, and delay that by over 100 K.", "rev-vdW-DF2": 348.0}]}, {"quantity": "the lowest temperature at which the precursor by itself goes on depositing if its carbon can also become graphite with no barrier, in K", "methods_and_checks": ["Our own mean-field simulations of thermal ALD on one face of the film, every 25 °C from 50 to 650 °C, with rate constants from plane-wave DFT: rev-vdW-DF2's structures and vibrations, and each functional's single points. Doses are 10 Pa of the precursor for 2 s and 100 Pa of each co-reactant for 10 s. optB88-vdW is close kin to rev-vdW-DF2, and RPBE has no dispersion, which can give a molecule a false barrier to landing. The model has only the film's own surface and buries free carbon only where a quantity says so, so it can miss the decomposition that ends a real window. It assumes that by-products never return, so that an uphill cycle can run, that a dose of Si or B limits itself, and that just one layer of a compound film can react in a cycle, and mixes freely. It also assumes that H and a co-reactant's own species don't crowd the precursor's, though in DFT's layers they do. Many windows rest on that, so a note gives rev-vdW-DF2's value with shared crowding where it differs. Each cycle has its own list of steps, whose choice can change a carbon-bearing precursor's growth hundreds of times, and decide whether there is any. A full layer can jam, since a step's products need their whole size in it, which can give a false lack of growth. Growth can be very sensitive to those sizes: making one residue 7% smaller cut one cycle's a hundredfold, and giving fragments that differ only in H their own sizes, in place of one, moved some onsets by over 200 K, in several functionals alike. Growth counts as the film's where it's near its composition, the precursor doesn't go on depositing with its residues, and no one foreign solid stays favoured, with over one atom a nm² of its foreign elements on the face, through all the doses (in unlimited growth, the precursor's) of the last cycle, or of most of the last ones where they swing. One usually is after some dose, so a real film may be impure. Growth doesn't count as self-limited where a longer dose of the precursor, or of a co-reactant with Al or Zn, was found to raise the deposit steeply, to several layers. All four functionals put every checked deposition from a halide, a carbonyl or RuO4 too far uphill, by about half of its enthalpy's mean size, so a lack of growth, or etching, may be false even where they agree. This model missed our pass mark against published processes (70% of each outcome right, and temperatures within 50 K, better than guessing their median and 75% in order). So did an earlier version, whose cases guided its changes. It ran at its own doses, on flat faces, and is fitted to no case, but wasn't built blind to any. Growth counted, self-limited or not, at any temperature that the paper tried, unless one foreign solid stayed favoured. The figures are rev-vdW-DF2's. Its new cases are too few for a pass. Of 6 processes that grew the metal, it grew it in 3, but all of those are just old cases with one more dose. In 6 that grew an oxide or a nitride, it grew no metal, but nothing else either. For 7 precursors, its temperatures of decomposition were a mean 219 K from the published ones (42% of the absolute temperature; +162 K with its sign), or 120 K (23%; +40 K) if their carbon can become graphite, against 85 K for guessing their median. Many of the published ones are only upper bounds, and one is disputed. On the old cases, which are no test of the changes, it grew the metal in 19 of the 24 that did (RPBE in 4, and rev-vdW-DF2 in 2 if every adsorbate crowds every other), and wrongly in 3 of the 11 that didn't. It was off by 78 K (16%; +58 K) in 18 lowest reported temperatures of growth, against 47 K for guessing, and by 267 K (50%; +255 K) in 8 of decomposition, or 126 K (24%; +37 K) with graphite, against 86 K. Temperatures outside 50 to 650 °C count as those ends, and without graphite 9 of the 15 precursors didn't decompose below 650 °C. Most of the processes that grew the metal burn the ligands of Ru, Rh or Ir, and none confirms the model's growth from a chloride, or of a silicide or an aluminide. The model also missed our pass mark on published processes for Co, Cu, Ni, Pt, W and four nitrides, with no silicide or aluminide among them. They were listed beforehand, but the model was then changed after runs on closely related cycles, and a few weren't calculated. In rev-vdW-DF2 it grew the metal in 13 of 15 that did (7 if every adsorbate crowds every other, and 4 in RPBE), though two of those were only a Cu precursor's own decomposition. The count stayed at 13 until more of nitrogen's steps were added, which made it 14, but that came after these results had been seen, so the gain is no test. It grew the metal in just 2 of 12 more that had been set aside as poorer tests. It grew a conducting nitride in 2 of 10 that did, and only from 450 °C. Of 28 that gave an oxide, another nitride or nothing, it wrongly grew the conductor in 11 (4 with that crowding), and nothing in 14. With O₂ or O₃ as the only co-reactant, all 12 processes of Co, Cu, Ni and W really gave oxides, but it gave the metal in 7. It was off by a mean 122 K (23% of the absolute temperature; +89 K with its sign) in 11 lowest reported temperatures of growth, most of all on the nitrides, against 79 K for guessing their median. In 11 temperatures of decomposition, many only bounds and none on Cu or Ni, it was off by 264 K (51%; +264 K), or 135 K (26%; +84 K) with graphite, against 66 K. Those figures count as 650 °C the 2 that didn't grow below that, and the 7 that didn't decompose (1 with graphite)."], "members": [{"member": "Ru(0001)", "note": "The precursor's carbon has no sink in the model's main runs, so any that stays shuts the face, and limits the growth by assumption. A lack of deposition by the precursor alone, or a window's upper end, is therefore no sign that it's stable. In the other limit, if its carbon can also become graphite with no barrier, which may be too easy, the precursor alone first goes on depositing at 100 °C in rev-vdW-DF2. Only bare C atoms and chains become graphite, so any other fragments can jam the face, and delay that by over 100 K.", "optB88-vdW": 348.0}, {"member": "Ru(10-11)", "note": "Perhaps lower in RPBE. At 500 °C in optB88-vdW the deposit rises in step with the precursor's dose, though the precursor alone deposits almost nothing. That run has only the shared steps, and may crowd the precursor's own O, N or Si differently, so either result may be false. As the precursor lands, a ligand already lets go of much of its hold on the metal, so its binding includes that, and its first barriers aren't those of the whole molecule. Whether a search finds such a form is partly chance, and can make similar precursors' binding differ by over 2 eV. The precursor's carbon has no sink in the model's main runs, so any that stays shuts the face, and limits the growth by assumption. A lack of deposition by the precursor alone, or a window's upper end, is therefore no sign that it's stable. In the other limit, if its carbon can also become graphite with no barrier, which may be too easy, the precursor alone first goes on depositing at 75 °C in rev-vdW-DF2. Only bare C atoms and chains become graphite, so any other fragments can jam the face, and delay that by over 100 K.", "rev-vdW-DF2": 348.0, "optB88-vdW": 348.0}, {"member": "Ru(10-15)", "note": "Perhaps lower in rev-vdW-DF2, optB88-vdW and RPBE. In the model all sites are alike, and each fragment and top has the best place that was found, so on this face every site can act as the step's edge, and the terraces have no paths of their own. As the precursor lands, a ligand already lets go of much of its hold on the metal, so its binding includes that, and its first barriers aren't those of the whole molecule. Whether a search finds such a form is partly chance, and can make similar precursors' binding differ by over 2 eV. The precursor's carbon has no sink in the model's main runs, so any that stays shuts the face, and limits the growth by assumption. A lack of deposition by the precursor alone, or a window's upper end, is therefore no sign that it's stable. In the other limit, if its carbon can also become graphite with no barrier, which may be too easy, the precursor alone first goes on depositing at 50 °C in rev-vdW-DF2. Only bare C atoms and chains become graphite, so any other fragments can jam the face, and delay that by over 100 K.", "r²SCAN+rVV10": 348.0}]}, {"quantity": "the width of the film's window of self-limited growth up to 400 °C, in K (25 for each temperature in it)", "methods_and_checks": ["Our own mean-field simulations of thermal ALD on one face of the film, every 25 °C from 50 to 650 °C, with rate constants from plane-wave DFT: rev-vdW-DF2's structures and vibrations, and each functional's single points. Doses are 10 Pa of the precursor for 2 s and 100 Pa of each co-reactant for 10 s. optB88-vdW is close kin to rev-vdW-DF2, and RPBE has no dispersion, which can give a molecule a false barrier to landing. The model has only the film's own surface and buries free carbon only where a quantity says so, so it can miss the decomposition that ends a real window. It assumes that by-products never return, so that an uphill cycle can run, that a dose of Si or B limits itself, and that just one layer of a compound film can react in a cycle, and mixes freely. It also assumes that H and a co-reactant's own species don't crowd the precursor's, though in DFT's layers they do. Many windows rest on that, so a note gives rev-vdW-DF2's value with shared crowding where it differs. Each cycle has its own list of steps, whose choice can change a carbon-bearing precursor's growth hundreds of times, and decide whether there is any. A full layer can jam, since a step's products need their whole size in it, which can give a false lack of growth. Growth can be very sensitive to those sizes: making one residue 7% smaller cut one cycle's a hundredfold, and giving fragments that differ only in H their own sizes, in place of one, moved some onsets by over 200 K, in several functionals alike. Growth counts as the film's where it's near its composition, the precursor doesn't go on depositing with its residues, and no one foreign solid stays favoured, with over one atom a nm² of its foreign elements on the face, through all the doses (in unlimited growth, the precursor's) of the last cycle, or of most of the last ones where they swing. One usually is after some dose, so a real film may be impure. Growth doesn't count as self-limited where a longer dose of the precursor, or of a co-reactant with Al or Zn, was found to raise the deposit steeply, to several layers. All four functionals put every checked deposition from a halide, a carbonyl or RuO4 too far uphill, by about half of its enthalpy's mean size, so a lack of growth, or etching, may be false even where they agree. This model missed our pass mark against published processes (70% of each outcome right, and temperatures within 50 K, better than guessing their median and 75% in order). So did an earlier version, whose cases guided its changes. It ran at its own doses, on flat faces, and is fitted to no case, but wasn't built blind to any. Growth counted, self-limited or not, at any temperature that the paper tried, unless one foreign solid stayed favoured. The figures are rev-vdW-DF2's. Its new cases are too few for a pass. Of 6 processes that grew the metal, it grew it in 3, but all of those are just old cases with one more dose. In 6 that grew an oxide or a nitride, it grew no metal, but nothing else either. For 7 precursors, its temperatures of decomposition were a mean 219 K from the published ones (42% of the absolute temperature; +162 K with its sign), or 120 K (23%; +40 K) if their carbon can become graphite, against 85 K for guessing their median. Many of the published ones are only upper bounds, and one is disputed. On the old cases, which are no test of the changes, it grew the metal in 19 of the 24 that did (RPBE in 4, and rev-vdW-DF2 in 2 if every adsorbate crowds every other), and wrongly in 3 of the 11 that didn't. It was off by 78 K (16%; +58 K) in 18 lowest reported temperatures of growth, against 47 K for guessing, and by 267 K (50%; +255 K) in 8 of decomposition, or 126 K (24%; +37 K) with graphite, against 86 K. Temperatures outside 50 to 650 °C count as those ends, and without graphite 9 of the 15 precursors didn't decompose below 650 °C. Most of the processes that grew the metal burn the ligands of Ru, Rh or Ir, and none confirms the model's growth from a chloride, or of a silicide or an aluminide. The model also missed our pass mark on published processes for Co, Cu, Ni, Pt, W and four nitrides, with no silicide or aluminide among them. They were listed beforehand, but the model was then changed after runs on closely related cycles, and a few weren't calculated. In rev-vdW-DF2 it grew the metal in 13 of 15 that did (7 if every adsorbate crowds every other, and 4 in RPBE), though two of those were only a Cu precursor's own decomposition. The count stayed at 13 until more of nitrogen's steps were added, which made it 14, but that came after these results had been seen, so the gain is no test. It grew the metal in just 2 of 12 more that had been set aside as poorer tests. It grew a conducting nitride in 2 of 10 that did, and only from 450 °C. Of 28 that gave an oxide, another nitride or nothing, it wrongly grew the conductor in 11 (4 with that crowding), and nothing in 14. With O₂ or O₃ as the only co-reactant, all 12 processes of Co, Cu, Ni and W really gave oxides, but it gave the metal in 7. It was off by a mean 122 K (23% of the absolute temperature; +89 K with its sign) in 11 lowest reported temperatures of growth, most of all on the nitrides, against 79 K for guessing their median. In 11 temperatures of decomposition, many only bounds and none on Cu or Ni, it was off by 264 K (51%; +264 K), or 135 K (26%; +84 K) with graphite, against 66 K. Those figures count as 650 °C the 2 that didn't grow below that, and the 7 that didn't decompose (1 with graphite)."], "members": [{"member": "Ru(0001)", "note": "The precursor's carbon has no sink in the model's main runs, so any that stays shuts the face, and limits the growth by assumption. A lack of deposition by the precursor alone, or a window's upper end, is therefore no sign that it's stable. In the other limit, if its carbon can also become graphite with no barrier, which may be too easy, the precursor alone first goes on depositing at 100 °C in rev-vdW-DF2. Only bare C atoms and chains become graphite, so any other fragments can jam the face, and delay that by over 100 K. Growth counts as self-limited at 650 °C in RPBE, though it's unlimited at a lower temperature. Only thresholds tell the two apart, so it may still rise in step with the dose. ", "rev-vdW-DF2": 0.0, "r²SCAN+rVV10": 0.0, "optB88-vdW": 0.0, "RPBE": 0.0}, {"member": "Ru(10-11)", "note": "At 500 °C in optB88-vdW the deposit rises in step with the precursor's dose, though the precursor alone deposits almost nothing. That run has only the shared steps, and may crowd the precursor's own O, N or Si differently, so either result may be false. As the precursor lands, a ligand already lets go of much of its hold on the metal, so its binding includes that, and its first barriers aren't those of the whole molecule. Whether a search finds such a form is partly chance, and can make similar precursors' binding differ by over 2 eV. The precursor's carbon has no sink in the model's main runs, so any that stays shuts the face, and limits the growth by assumption. A lack of deposition by the precursor alone, or a window's upper end, is therefore no sign that it's stable. In the other limit, if its carbon can also become graphite with no barrier, which may be too easy, the precursor alone first goes on depositing at 75 °C in rev-vdW-DF2. Only bare C atoms and chains become graphite, so any other fragments can jam the face, and delay that by over 100 K. Growth counts as self-limited at 500 °C in rev-vdW-DF2; 400 °C in optB88-vdW, though it's unlimited at a lower temperature. Only thresholds tell the two apart, so it may still rise in step with the dose. ", "rev-vdW-DF2": 0.0, "r²SCAN+rVV10": 0.0, "optB88-vdW": 0.0, "RPBE": 0.0}, {"member": "Ru(10-15)", "note": "In the model all sites are alike, and each fragment and top has the best place that was found, so on this face every site can act as the step's edge, and the terraces have no paths of their own. As the precursor lands, a ligand already lets go of much of its hold on the metal, so its binding includes that, and its first barriers aren't those of the whole molecule. Whether a search finds such a form is partly chance, and can make similar precursors' binding differ by over 2 eV. The precursor's carbon has no sink in the model's main runs, so any that stays shuts the face, and limits the growth by assumption. A lack of deposition by the precursor alone, or a window's upper end, is therefore no sign that it's stable. In the other limit, if its carbon can also become graphite with no barrier, which may be too easy, the precursor alone first goes on depositing at 50 °C in rev-vdW-DF2. Only bare C atoms and chains become graphite, so any other fragments can jam the face, and delay that by over 100 K. Growth counts as self-limited at 500 to 650 °C in rev-vdW-DF2; 550 and 650 °C in r²SCAN+rVV10, though it's unlimited at a lower temperature. Only thresholds tell the two apart, so it may still rise in step with the dose.", "rev-vdW-DF2": 0.0, "r²SCAN+rVV10": 0.0, "optB88-vdW": 0.0, "RPBE": 0.0}], "agreement": {"margin": 25.0, "all methods but RPBE": {"on_each_member's_sign": {"agree": 0, "disagree": 0, "too_close_to_tell": 3}, "on_each_pair's_order": {"agree": 0, "disagree": 0, "too_close_to_tell": 3}}, "all methods": {"on_each_member's_sign": {"agree": 0, "disagree": 0, "too_close_to_tell": 3}, "on_each_pair's_order": {"agree": 0, "disagree": 0, "too_close_to_tell": 3}}, "r²SCAN+rVV10 against rev-vdW-DF2": {"on_each_member's_sign": {"agree": 0, "disagree": 0, "too_close_to_tell": 3}, "on_each_pair's_order": {"agree": 0, "disagree": 0, "too_close_to_tell": 3}, "mean_difference": 0.0, "mean_absolute_difference_as_percent_of_the_mean_size": null, "mean_absolute_difference_in_changes_between_members_as_percent_of_their_mean_size": null}, "optB88-vdW against rev-vdW-DF2": {"on_each_member's_sign": {"agree": 0, "disagree": 0, "too_close_to_tell": 3}, "on_each_pair's_order": {"agree": 0, "disagree": 0, "too_close_to_tell": 3}, "mean_difference": 0.0, "mean_absolute_difference_as_percent_of_the_mean_size": null, "mean_absolute_difference_in_changes_between_members_as_percent_of_their_mean_size": null}, "RPBE against rev-vdW-DF2": {"on_each_member's_sign": {"agree": 0, "disagree": 0, "too_close_to_tell": 3}, "on_each_pair's_order": {"agree": 0, "disagree": 0, "too_close_to_tell": 3}, "mean_difference": 0.0, "mean_absolute_difference_as_percent_of_the_mean_size": null, "mean_absolute_difference_in_changes_between_members_as_percent_of_their_mean_size": null}}}]}